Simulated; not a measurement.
{"formula": "Fr(O2)4", "space_group": "Immm", "property": "effective masses", "method": {"name": "r²SCAN without spin–orbit coupling or phonons, as the bare bands' conductivity masses, averaged over each edge's carriers at 300 K", "program": "The DFT code and BoltzTraP2 26.3.1"}, "notes": ["A carrier's mass is the harmonic mean over directions.", "The distance to the next band is the least at one k-point, among the states within 0.1 eV of the edge.", "A density-of-states mass is that of one band with both spins which would hold as many carriers.", "The moments are held in their order, which a real crystal may have lost at 300 K. Another order, even of nearly the same energy, can halve or double a heavy mass.", "Coordinates of k are in the reciprocal axes of the conventional cell.", "The remaining notes are on the crystal's structure and ground state.", "Nearly all the compounds of Fr from which the hull is built are copies of like elements' compounds, so a missing competing phase is likelier than usual.", "Where the moments lie on non-metals, the gap in r²SCAN can be far narrower than a hybrid functional's.", "r²SCAN can choose the wrong magnetic order, or give one to a crystal that really has none."], "caution": "Some of these results are doubtful; see the notes after them.", "structure": {"cell": {"a": 6.439, "b": 6.63, "c": 7.05}, "sites": [["Fr", "2a", 0, 0, 0], ["O", "8l", 0, 0.3108, 0.4117], ["O", "8m", 0.2559, 0, 0.4134]], "relaxed_in": "r²SCAN", "starting_structure": "a guess, made by putting other elements into another crystal's structure, with its cell estimated from like compounds, by learned potentials and a fit to DFT's volumes"}, "values": {"electron_mass_mₑ": 3.8, "electron_masses_by_direction_mₑ": {"along a": 3.0, "along b": 3.3, "along c": 6.9}, "electron_density_of_states_mass_mₑ": 3.6, "effective_density_of_conduction_states_at_300_K_per_cm3": 1.7e+20, "conduction_bottom_at": "near k = (0, 0.16, 0)", "distance_to_the_next_conduction_band_of_its_spin_eV": 0.18, "distance_to_the_conduction_bottom_of_the_other_spin_eV": 0.15, "hole_mass_mₑ": 20, "hole_masses_by_direction_mₑ": {"along c": 16, "along b": 19, "along a": 29}, "hole_density_of_states_mass_mₑ": 7.8, "effective_density_of_valence_states_at_300_K_per_cm3": 5.5e+20, "valence_top_at": "zone-boundary point k = (0, 0, 1)", "distance_to_the_next_valence_band_of_its_spin_eV": 1.88, "distance_to_the_valence_top_of_the_other_spin_eV": 0.5}, "ground_state": {"method": "r²SCAN", "program": "dft", "energy_above_hull_meV_per_atom": 0, "magnetic_order": "ferrimagnetic", "kind_of_order_is_decided_in_this_method": false}, "notes_on_the_results": {"notes": ["The gap of these bands, 0.41 eV, is well under HSE06's, 1.04, so their edges may be other states than the real ones, or have other shapes.", "The remaining notes are on the crystal's structure and ground state.", "The crystal's relaxation began in space group C2 with 9 atoms in the primitive cell, and ended within 0.03 Å of the higher symmetry of space group Immm.", "Started from a learned potential's guess instead, DFT relaxes the crystal into another form, with space group Immm and 16.54 Å³ per atom, which is 4 meV per atom lower.", "The magnetic order is undecided, since the lowest states are too close to rank with confidence.", "The gap depends on the order: in r²SCAN and on the same k-points, another state, with opposed spins and no net moment, has a gap that is 0.12 eV narrower."], "on_the_method": {"known_error": "We have no test on magnets or on bands as narrow as its electrons' and holes', whose masses depend strongly on the functional, and whose real carriers often hop as small polarons."}}, "run_times": {"this_property": ["r²SCAN single point with band energies, 6 runs (9 atoms, 294 k-points, spin-polarised): from 64 s (bands at 1 k-point) to 1.8 min (bands at 167 k-points) on 16 vCPUs (Intel Xeon), summing to 8.8 min.", "BoltzTraP2, band interpolation and Boltzmann transport (9 atoms, 5 bands, 597 irreducible k-points): 11 s on 4 vCPUs (Intel Xeon).", "Together these used 2.4 vCPU-hours."]}}